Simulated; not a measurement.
{"step": "Rh(EtCp)* → Rh* + (EtCp)*", "abbreviations": {"EtCp": "ethylcyclopentadienyl, C7H9"}, "face": "Rh(211)", "method": "r²SCAN+rVV10 single points in two plane-wave PAW programs, our DFT code and VASP 6.6.1 (at 600 eV, mostly on its GW or hard potentials, with real-space projectors and from a rough start in RPBE), on a saddle and the minima on its two sides, as rev-vdW-DF2 made them from a learned potential's path. They share the slab of 72 atoms, the k-mesh and the smearing. Both values are without spin, so that they can be compared. rev-vdW-DF2 found no moment at the saddle, though r²SCAN may have a lower, magnetic state. The minima needn't be the lowest states of the reactants and products, and a star marks what is adsorbed. This tests the programs, and says nothing of the functional's own error.", "bonded": {"before": "Rh to 5 Rh; C to 1 Rh (×5)", "top": "Rh to 5 Rh; C to 1 Rh (×4)", "after": "Rh to 5 Rh; C to 1 Rh (×5)"}, "top_above_the_minimum_before_it_eV": {"our DFT code": 0.057, "VASP": 0.058, "difference": "0.001 eV, of values near zero"}, "top_above_the_minimum_after_it_eV": {"our DFT code": 0.317, "VASP": 0.319, "difference": "0.002 eV, 0.6% of their mean size"}, "run_times": ["r²SCAN+rVV10 single point on a slab in our DFT code, with a search for lower electronic states, 3 runs (89 atoms): 164 to 339 s each on 16 vCPUs (AMD EPYC, Intel Xeon)."]}